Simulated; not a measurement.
{"property": "how strain changes a point defect's energies", "host": "zinc-blende ZnS", "formula": "ZnS", "defect": "Na on a site of Zn paired with Na on a site of Zn", "symbol": "Na_Zn–Na_Zn", "method": "Plane-wave PAW DFT, in a supercell of 256 sites with one k-point away from Γ, Gaussian smearing of 0.01 eV and no symmetry, at 0 K and without vibrations, dispersion or spin–orbit coupling. Each charge starts from its own lowest site, structure and spin, which a search of many sites, rebonded shapes and random moves had found in r²SCAN and HSE06, without strain and with an older build. HSE06 relaxed the atoms to 0.005 eV/Å without strain, and to 0.01 at each strain of the series. DD-r²SCAN and r²SCAN each moved the atoms again, without strain. Each method has its own lattice and elastic constants, and its cutoff's middle is 390 eV in HSE06, 450 eV in DD-r²SCAN and 450 eV in r²SCAN. DD-r²SCAN is a dielectric-dependent global hybrid on r²SCAN, whose 18.4% of exact exchange is the inverse of r²SCAN's optical permittivity. G₀W₀ gives only the slope of the host's gap, on r²SCAN's orbitals and lattice and among 6×6×6 k-points. Each relaxed cell was searched for lower electronic states. A strained one starts from the unstrained structure and magnetic order, so another form may come lower under strain. Dipoles come from the stress less the perfect supercell's, averaged over the defect's own symmetry. Charged formation energies have Kumagai and Oba's correction, with r²SCAN's static permittivity and its slope in the strain. Their dipoles take the band edge's own slope, in place of the program's estimated offset.", "known_error": "Against measurements, and as a share of their mean size, HSE06 missed the volumes of 12 dopants in Si, Ge, GaAs and diamond by 20% on average, the pressure shifts of 16 levels in Si, Ge, GaAs and InP by 19%, and the traceless dipoles of 6 defects in Si and diamond by 26%, with every clear sign right. Most of those levels' shifts are largely the band's own. No other host was checked, and so no oxide or nitride.", "definitions": "Strain and stress are positive in tension. The conventional cell's a lies along x and its b in the plane of x and y, and tensors are listed as xx, yy, zz, yz, xz and xy. The elastic dipole is minus the formation energy's slope in the strain, with the atoms' chemical potentials fixed. The relaxation volume is that energy's slope in the pressure, where 1 Å³ is 6.24 meV/GPa. It's the crystal's change of volume at a fixed number of sites. An atom's listed neighbours are only its nearest, and may leave out bonds that are over about a tenth longer. A charged defect's values depend on where its electrons go, and have the Fermi level tied to the valence band's top unless they name the conduction band. Where a strain splits either edge, dipoles and slopes take its mean, while the series takes the highest valence state and the lowest conduction one. Under biaxial strain the crystal is a film on the named plane with a free face, and under uniaxial stress a bar along the named direction with free sides, both by linear elasticity. Slopes are for the printed orientation under each equivalent plane or direction. The series takes at each sign the one that lowers the energy most, as if the defect could turn. Each charge is oriented and turned by itself, so the difference of two charges' printed slopes needn't be a level's.", "notes": ["At the charge -2: In the search this pair lay above its separated parts at every Fermi level, so it isn't bound, and would last only while they can't move."], "host_crystal": {"space_group": "F-43m", "a_b_c_Å": {"HSE06": [5.425, 5.425, 5.425], "DD-r²SCAN": [5.393, 5.393, 5.393], "r²SCAN": [5.39, 5.39, 5.39]}, "volume_per_atom_Å3": {"HSE06": 19.96, "DD-r²SCAN": 19.61, "r²SCAN": 19.58}, "bulk_modulus_GPa": {"HSE06": 75, "DD-r²SCAN": 80, "r²SCAN": 79}, "elastic_constants_in_HSE06_GPa": {"C11": 103, "C12": 61, "C44": 48}, "band_gap_eV": {"HSE06": 3.28, "DD-r²SCAN": 3.93, "r²SCAN": 2.71}, "gap_under_pressure_meV_per_GPa": {"HSE06": 63.2, "DD-r²SCAN": 61.6, "r²SCAN": 58.5, "G₀W₀": 63.8}, "dipole_to_add_per_unit_charge_for_the_conduction_band_in_HSE06_eV": [4.7, 4.7, 4.7, 0.0, 0.0, 0.0]}, "states": [{"charge": 0, "net_spin_μB": 0, "structure_in_HSE06": {"point_group_within_0.04_Å": "m", "in_words": "One Na has 4 S at 2.61 to 2.79 Å, and lies 0.57 Å from a site of Zn, which in the perfect crystal has 4 neighbours at a mean 2.35 Å. One Na lies between the sites, with 3 S at 2.58 to 2.60 Å and 3 Zn at 2.96 to 3.09 Å. A site of Zn, which in the perfect crystal has 4 neighbours at a mean 2.35 Å, is empty, with 2 S at 2.00 to 2.10 Å and 2 S at 2.54 Å from its middle. The host's other largest moves are S by 0.97 Å, S by 0.95 Å and Zn by 0.69 Å.", "nearest_atoms_Å": ["Na -1.41 0.55 1.41", "Na 1.86 -0.31 -1.86", "S 0.27 -1.96 -0.27", "S -1.21 -2.04 1.21", "S -1.89 1.26 -1.02", "S 1.02 1.26 1.89", "S 0.81 1.23 -3.69", "S 3.69 1.23 -0.81", "S 3.57 -1.59 -3.57", "Zn -0.28 2.65 3.17", "Zn -3.17 2.65 0.28", "Zn -3.57 0.15 3.57"]}, "Bader_charges_and_volumes_in_HSE06": "Na +0.85 e and 10.0 Å³; Na +0.84 e and 8.7 Å³; the perfect host's S -0.98 e and 26.7 Å³; the perfect host's Zn +0.98 e and 13.2 Å³", "elastic_dipole_eV": {"HSE06": [8.7, 15.0, 8.7, -0.5, 5.0, 0.5], "DD-r²SCAN": [8.6, 14.9, 8.6, -0.8, 5.1, 0.8], "r²SCAN": [8.4, 14.7, 8.4, -0.8, 4.9, 0.8]}, "relaxation_volume_Å3": {"HSE06": 23.1, "DD-r²SCAN": 21.3, "r²SCAN": 21.5}, "slopes_of_the_formation_energy": {"meV_per_%_of_biaxial_strain": {"(0 0 1), (1 0 0)": {"HSE06": -135, "DD-r²SCAN": -132, "r²SCAN": -131}, "(0 1 0)": {"HSE06": 3, "DD-r²SCAN": 8, "r²SCAN": 8}}, "meV_per_%_of_strain_under_uniaxial_stress": {"[1 1 0], [0 1 -1]": {"HSE06": -73, "DD-r²SCAN": -75, "r²SCAN": -75}, "[1 -1 0], [0 1 1]": {"HSE06": -64, "DD-r²SCAN": -60, "r²SCAN": -59}, "[1 0 -1]": {"HSE06": 51, "DD-r²SCAN": 54, "r²SCAN": 52}, "[1 0 1]": {"HSE06": -48, "DD-r²SCAN": -45, "r²SCAN": -44}}}}, {"charge": -2, "net_spin_μB": 0, "structure_in_HSE06": {"point_group_within_0.04_Å": "mm2", "in_words": "One Na has 4 S at 2.54 to 2.59 Å, and lies on a site of Zn, which in the perfect crystal has 4 neighbours at a mean 2.35 Å. A second has the same distances.", "nearest_atoms_Å": ["Na -1.36 0.00 1.36", "Na 1.36 0.00 -1.36", "S 0.00 -1.65 0.00", "S -0.14 1.48 -2.85", "S 0.14 1.48 2.85", "S -2.85 1.48 -0.14", "S 2.85 1.48 0.14", "S 2.85 -1.52 -2.85", "S -2.84 -1.52 2.84"]}, "Bader_charges_and_volumes_in_HSE06": "Na +0.82 e and 8.9 Å³; Na +0.82 e and 8.9 Å³", "elastic_dipole_eV": {"HSE06": [11.2, 12.4, 11.2, 0.0, 1.1, 0.0], "DD-r²SCAN": [11.5, 12.8, 11.5, 0.0, 1.2, 0.0], "r²SCAN": [11.3, 12.5, 11.3, 0.0, 1.2, 0.0]}, "relaxation_volume_Å3": {"HSE06": 24.8, "DD-r²SCAN": 23.8, "r²SCAN": 23.8}, "relaxation_volume_with_the_Fermi_level_at_the_conduction_band_Å3": {"HSE06": 4.5, "DD-r²SCAN": 4.0, "r²SCAN": 5.1}, "slopes_of_the_formation_energy": {"meV_per_%_of_biaxial_strain": {"(0 0 1), (1 0 0)": {"HSE06": -104, "DD-r²SCAN": -104, "r²SCAN": -103}, "(0 1 0)": {"HSE06": -78, "DD-r²SCAN": -77, "r²SCAN": -76}}, "meV_per_%_of_strain_under_uniaxial_stress": {"[1 1 0], [1 -1 0], [0 1 1], [0 1 -1]": {"HSE06": -53, "DD-r²SCAN": -53, "r²SCAN": -53}, "[1 0 -1]": {"HSE06": -29, "DD-r²SCAN": -28, "r²SCAN": -27}, "[1 0 1]": {"HSE06": -50, "DD-r²SCAN": -51, "r²SCAN": -50}}}}], "levels": [{"transition": "(0/-2)", "above_the_valence_band_eV": {"HSE06": 1.04, "DD-r²SCAN": 1.18, "r²SCAN": 0.51}, "growth_of_its_distance_from_the_valence_band_meV_per_GPa": {"HSE06": 5, "DD-r²SCAN": 8, "r²SCAN": 7}, "growth_of_its_distance_from_the_conduction_band_meV_per_GPa": {"HSE06": 58, "DD-r²SCAN": 54, "r²SCAN": 51}}], "agreement_of_the_methods": "Each of the defect's volumes and slopes has 3 methods. Of the 16 that aren't close to zero, they agree on every sign, and their range is a median 5% of the largest size. They agree on the order of the charges' volumes.", "series_in_HSE06": {"hydrostatic_pressure": {"volume_change_%": [-1.5, 0.0, 1.5], "pressure_GPa": [1.16, 0.0, -1.09], "band_gap_eV": [3.355, 3.284, 3.213], "charge_0": {"change_in_formation_energy_meV": [156, 0, -168], "mean_distance_from_Na_to_its_4_nearest_S_Å": [2.664, 2.687, 2.71], "mean_distance_from_Na_to_its_3_nearest_S_Å": [2.58, 2.587, 2.592]}, "charge_-2": {"change_in_formation_energy_meV": [173, 0, -175], "mean_distance_from_Na_to_its_4_nearest_S_Å": [2.553, 2.571, 2.589]}, "(0/-2)_above_the_valence_band_eV": [1.05, 1.042, 1.038]}, "biaxial_strain_on_(0 0 1)_unless_another_is_named": {"strain_%": [-2.0, -1.0, 0.0, 1.0, 2.0], "stress_GPa": [-1.97, -0.95, 0.0, 0.9, 1.75], "volume_change_per_unit_strain": 0.82, "band_gap_eV": [3.3, 3.295, 3.284, 3.194, 3.108], "rise_of_the_valence_top_beyond_its_mean_slope_meV": [58, 27, 0, 50, 95], "what_spin–orbit_coupling_would_add_to_that_rise_meV": [-1, -1, 0, -14, -19], "charge_0": {"plane": ["(0 1 0)", "(0 1 0)", null, "(0 0 1)", "(0 0 1)"], "change_in_formation_energy_meV": [-44, -12, 0, -141, -295], "mean_distance_from_Na_to_its_4_nearest_S_Å": [2.666, 2.675, 2.687, 2.7, 2.713], "mean_distance_from_Na_to_its_3_nearest_S_Å": [2.578, 2.583, 2.587, 2.59, 2.593]}, "charge_-2": {"plane": ["(0 1 0)", "(0 1 0)", null, "(0 0 1)", "(0 0 1)"], "change_in_formation_energy_meV": [16, 17, 0, -210, -420], "mean_distance_from_Na_to_its_4_nearest_S_Å": [2.555, 2.562, 2.571, 2.581, 2.592]}, "(0/-2)_above_the_valence_band_eV": [1.072, 1.056, 1.042, 1.008, 0.979]}, "uniaxial_stress_along_[1 1 0]_unless_another_is_named": {"strain_%": [-1.0, 0.0, 1.0], "stress_GPa": [-0.96, 0.0, 0.93], "volume_change_per_unit_strain": 0.42, "band_gap_eV": [3.26, 3.284, 3.237], "rise_of_the_valence_top_beyond_its_mean_slope_meV": [42, 0, 25], "what_spin–orbit_coupling_would_add_to_that_rise_meV": [-13, 0, -5], "charge_0": {"direction": ["[1 0 -1]", null, "[1 1 0]"], "change_in_formation_energy_meV": [-55, 0, -77], "mean_distance_from_Na_to_its_4_nearest_S_Å": [2.68, 2.687, 2.699], "mean_distance_from_Na_to_its_3_nearest_S_Å": [2.584, 2.587, 2.589]}, "charge_-2": {"direction": ["[1 0 -1]", null, "[1 1 0]"], "change_in_formation_energy_meV": [-59, 0, -108], "mean_distance_from_Na_to_its_4_nearest_S_Å": [2.568, 2.571, 2.577]}, "(0/-2)_above_the_valence_band_eV": [1.04, 1.042, 1.027]}}, "run_times": ["HSE06 relaxation and search for lower states of the perfect supercell, in the DFT code (256 atoms): 50 s on one H200.", "HSE06 relaxation and search for lower states, in the DFT code, 2 runs (256 atoms): 58 to 61 s each on one H100.", "HSE06 relaxations and searches for lower states under strain of the perfect supercell, in the DFT code, 5 runs (256 atoms): 87 to 180 s each on one H200.", "HSE06 relaxations and searches for lower states under strain, in the DFT code, 2 runs (256 atoms): 394 to 428 s each on one H100.", "DD-r²SCAN relaxation and search for lower states of the perfect supercell, in the DFT code (256 atoms): 86 s on one H200.", "DD-r²SCAN relaxation and search for lower states, in the DFT code, 2 runs (256 atoms): 88 to 95 s each on one H100.", "r²SCAN relaxation and search for lower states of the perfect supercell, in the DFT code (256 atoms): 191 s on 32 vCPUs (AMD EPYC).", "r²SCAN relaxation and search for lower states, in the DFT code, 2 runs (256 atoms): 232 to 267 s each on 32 vCPUs (AMD EPYC 9755, Intel Xeon 6975P-C)."]}